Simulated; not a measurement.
{"film": "amorphous In–W–Zn oxide (In:W:Zn = 3:1:2)", "defect": "an oxygen vacancy", "series": "Oxygen vacancies in amorphous In–W–Zn oxide (In:W:Zn = 3:1:2), from site to site", "method": "Plane-wave PAW DFT in our DFT code, at the one k-point (¼, ¼, ¼) and at the film's own fixed lattice. r²SCAN found the structures, with the middle of a smooth cutoff at 330 eV in the searches and then at 540 eV. HSE06, DD-PBE0 and HISS are single points at those structures, at 510 eV. DD-PBE0 has 1/ε∞ = 0.254 of exact exchange, by the film's calculated ε∞, and HISS is a double range-separated hybrid. An even number of electrons was relaxed without spin, and then tested for a lower magnetic state in r²SCAN, but in the hybrids' single points only at saddles with a narrow gap, and where W has about a fifth or more of r²SCAN's highest filled level. \"HSE06, relaxed\" is no single point, but has each structure converged again in HSE06. At each charge DFT relaxed starting structures about the site, and for a full shell that stayed there a learned potential proposed more. The lowest form at the site was taken, which needn't be the lowest in the cell. Where hops were searched, it then settled, step by step, into any lower minimum that it reaches with its electrons kept, either over less than 0.2 eV or, if that minimum is no hop away, by a way no higher than its lowest hop. Values are for the settled form unless they say otherwise. No search was made for single electrons on one or two W ions, which r²SCAN may not hold. A vacancy lies at that O site of the perfect film which is left over when all O are matched to those by the least movement, so it can move while trapped electrons stay on some of the same metals. An ionised one often settles at another site, and its main level then includes that move. Annealing, which wasn't done, would let an ionised one find lower sites and the glass close up further about it, and so raise its levels. Where no other start held two electrons, some moved metals or an O by 1 to 3 Å to make room for them, and how fast such a form arises is unknown. A hop moves an O or H by over 1.5 Å to another site, or changes what an H is bonded to. It keeps any trapped electrons at every minimum and saddle on its way, and in r²SCAN has a barrier back of at least 0.15 eV. Its barrier is r²SCAN's highest saddle over the start, with no zero-point energy or correction for images. Where it has several, those within 0.1 eV of that one were tested too, and some lower ones, as where its prefactor is large. Its rate adds the waiting time over any of them that lengthens the wait by a quarter or more in some method. An untested one may still be the slowest. A rate is along that one way, and counts no time in any minimum but the start. A hop's end may fall further. A single hop may be undone, so these aren't the activation energies of diffusion. Climbing-image nudged elastic bands (NEBs) ran towards the likeliest neighbouring minima. A saddle was sought at each hump, and any that converged was relaxed down both sides, until saddles, or NEBs with no hump, joined the two ends, or a few rounds had run. The lowest hops found are given, with each sort of end in turn. Rates are from harmonic transition-state theory with quantum modes and no thermal expansion, times Skodje and Truhlar's tunnelling factor for a parabolic barrier. A prefactor is one saddle's rate divided by exp(−barrier/kT), so it includes the zero-point energy, which the barrier leaves out. Every method's rate has r²SCAN's prefactor, in which any other mode within 15 cm⁻¹ of zero counts as 15. The modes are the whole cell's, at the lower cutoff. Structures and charges are r²SCAN's. A metal counts as bonded to O and to H within 2.65 and 2.45 Å for In, 2.55 and 2.25 Å for W and 2.5 and 2.25 Å for Zn. A bond to O is broken or made if it passes that by 0.15 Å on both sides. Coordinates are in Å from the O, the vacant site, the H or the middle of two H.", "film's_making": "The film is modelled by 6 cubic and periodic cells of 155 atoms, with no surface and no hydrogen of their own. They're fully oxidised (In at +3, W at +6, Zn at +2), so no cation dopes them, and they have no carriers. A learned potential cooled each from a melt, at 30 K/ps from 1,900 to 700 K, at no pressure. Its cations began mixed at random, and cells so small can't show whether they would separate. r²SCAN relaxed the cells to zero pressure, though a cube keeps a shear stress, mostly of 1 to 2 GPa, and aged them: it put a vacancy (neutral, and +2) or a proton at each O, or a hydride beside each metal atom, relaxed, undid that and relaxed again, and kept forms that were over 0.04 eV lower with no O–O or metal–metal bond. A wider search can still find lower ones. A sputtered or ALD film isn't made so, and its structure may differ.", "known_errors": "A random sample of defects was repeated, across some tens of amorphous oxides of In or Sn with various other cations. At the same structures, 55 r²SCAN barriers differed in VASP by 0.04 eV (root mean square; 5% of their mean). Against the RPA at the same structures, 227 barriers differed by 14% of their mean in r²SCAN, 8% in HSE06, 7% in DD-PBE0 and 18% in HISS (root mean squares). On average r²SCAN's were 7% lower, and HISS's 7% higher. The following tests are of the same methods in amorphous In–Ga–Zn oxides, and not in this film. At 34 sites r²SCAN's search was repeated with twice the effort and another seed. Of their 50 lowest barriers, 37 stayed within 0.05 eV. The rest moved by a median of 24%, and three several-fold, mostly as the defect began in another form. At the full cutoff and with opposite finite differences, 12 hops' r²SCAN prefactors moved by 0.08 of a decade (root mean square; 20%), but the harmonic approximation itself wasn't tested. Converged again in cells eight times as large, in r²SCAN at the lower cutoff, 61 barriers moved by 0.10 eV (root mean square; 12% of their mean), and most where the defect rearranges the film widely. Nine more had saddles whose filled level lay over r²SCAN's conduction edge or within 0.3 eV of it, and at least four of those ionised. Even with their electrons kept at the defect, the nine fell by 25% on average (17% in HSE06 at those structures), and two by over 75%. ", "lab_check": "Nothing that this method gives for defects in this film has been checked against measurements. Against six measured amorphous oxides with Sn or Mg, HSE06's gaps were on average 31% too narrow, and HISS's and DD-PBE0's 12 and 15% off (root mean squares). What follows is of the same method in oxides of In, Ga and Zn alone. We found no measured barrier or rate that is known to be this defect's, so these values are unchecked. Models of films' anneals and transistors' drift that were built on like calculations have missed their tests against measurements.", "cell": {"atoms": "In30 W10 Zn20 O95", "side_Å": 12.56, "film's_density_g/cm³": 6.67}, "site": "cell 5, site 116 (In2Zn2), an O that was chosen at random, apart from its cell's others, but its defect then led to a lower form of the cell, in which it needn't be a typical one", "charges": [{"charge": "+2", "start": {"vacant_O_site_in_the_perfect_film": {"its_metals_(and_how_many_O_each_has)": "Zn at 1.98 Å (4 O), Zn at 1.98 Å (4 O), In at 2.20 Å (5 O), In at 2.25 Å (5 O)", "Bader_charge_e": -1.28, "electron's_potential_energy_over_the_mean_at_O_eV": -0.03}}, "search": "13 relaxations at neighbouring places, 38 NEBs and 37 saddles", "hops": [{"hop": "the vacancy moves", "saddles_on_the_way": 2, "at_the_highest": "a rearrangement on the way", "film's_change": {"furthest_move": "O by 1.94 Å", "move_over_0.5_Å": "14 O, 4 Zn and 2 In", "bonds_broken": "5 In–O, 1 W–O and 7 Zn–O", "bonds_made": "6 In–O, 2 W–O and 7 Zn–O"}, "saddle": {"its_unstable_mode_moves_most": "O", "moving_O's_metals": "In at 2.02 Å (6 O), In at 2.07 Å (6 O), In at 2.14 Å (5 O)", "atoms_within_3.5_Å_of_the_moving_O_xyz": "O 0.00 0.00 0.00; In -0.47 -1.83 -0.70; In -0.67 1.24 1.52; In -0.17 1.29 -1.69; O 0.50 2.56 -0.11; O -0.62 -0.64 -2.63; O 2.70 0.70 0.45; O -2.62 -1.43 0.09; O 1.89 0.63 -2.22; W 2.83 -0.53 -0.81; O 1.68 -1.90 -1.62; O -1.21 -0.51 2.85; O 0.11 -3.02 1.06; O 1.02 1.74 2.60; Zn 0.30 -1.87 2.77; O -2.66 1.70 1.20", "imaginary_wavenumber_cm⁻¹": 39}, "end": {"metals_about_the_emptied_site": "In2Zn"}, "end_over_the_start_eV": {"r²SCAN": -1.0, "HSE06": -0.87, "DD-PBE0": -0.86, "HISS": -0.49, "HSE06, relaxed": -0.87}, "barrier_eV": {"r²SCAN": 0.4, "HSE06": 0.44, "DD-PBE0": 0.45, "HISS": 0.53}, "barrier's_range_across_methods": {"eV": 0.14, "percent_of_their_mean": 30}, "zero-point_change_eV": -0.04, "rates": {"100 °C": {"prefactor_THz": 48.0, "log10_of_the_rate_per_second": {"r²SCAN": 8.3, "HSE06": 7.7, "DD-PBE0": 7.6, "HISS": 6.5}, "range_in_decades": 1.9}, "250 °C": {"prefactor_THz": 44.0, "log10_of_the_rate_per_second": {"r²SCAN": 9.8, "HSE06": 9.4, "DD-PBE0": 9.3, "HISS": 8.5}, "range_in_decades": 1.3}, "400 °C": {"prefactor_THz": 42.0, "log10_of_the_rate_per_second": {"r²SCAN": 10.6, "HSE06": 10.3, "DD-PBE0": 10.3, "HISS": 9.6}, "range_in_decades": 1.0}}, "notes": ["At the saddle, a run in relaxed HSE06 failed."]}, {"hop": "the vacancy moves", "saddles_on_the_way": 3, "film's_change": {"furthest_move": "O by 2.86 Å", "move_over_0.5_Å": "24 O, 4 Zn and 5 In", "bonds_broken": "11 In–O, 2 W–O and 11 Zn–O", "bonds_made": "12 In–O, 1 W–O and 9 Zn–O"}, "saddle": {"its_unstable_mode_moves_most": "O", "moving_O's_metals": "Zn at 1.97 Å (5 O), Zn at 2.01 Å (4 O), In at 2.09 Å (5 O)", "atoms_within_3.5_Å_of_the_moving_O_xyz": "O 0.00 0.00 0.00; Zn -0.52 0.67 1.78; Zn 1.12 -1.65 0.27; In 1.30 0.73 -1.47; O -2.53 0.14 0.78; W -2.44 -0.16 -1.08; O -0.35 -2.83 0.46; O 2.26 -1.42 -1.28; O -2.24 1.96 -1.07; O -2.35 -1.95 -0.95; O -1.21 2.54 1.58; O 0.74 2.88 -1.32; O 3.02 1.12 -0.44; O -0.20 -2.31 -2.43; O -1.21 -0.72 3.05; Zn -0.67 3.37 -0.11; O 0.81 0.34 -3.38", "imaginary_wavenumber_cm⁻¹": 71}, "end": {"metals_about_the_emptied_site": "InWZn"}, "end_over_the_start_eV": {"r²SCAN": -0.48, "HSE06": -0.32, "DD-PBE0": -0.3, "HISS": 0.03, "HSE06, relaxed": -0.31}, "barrier_eV": {"r²SCAN": 1.02, "HSE06": 1.13, "DD-PBE0": 1.14, "HISS": 1.4, "HSE06, relaxed": 1.1}, "barrier's_range_across_methods": {"eV": 0.38, "percent_of_their_mean": 33}, "zero-point_change_eV": -0.05, "rates": {"100 °C": {"prefactor_THz": 600.0, "log10_of_the_rate_per_second": {"r²SCAN": 1.0, "HSE06": -0.4, "DD-PBE0": -0.6, "HISS": -4.2, "HSE06, relaxed": -0.1}, "range_in_decades": 5.1}, "250 °C": {"prefactor_THz": 550.0, "log10_of_the_rate_per_second": {"r²SCAN": 4.9, "HSE06": 3.9, "DD-PBE0": 3.8, "HISS": 1.2, "HSE06, relaxed": 4.1}, "range_in_decades": 3.7}, "400 °C": {"prefactor_THz": 530.0, "log10_of_the_rate_per_second": {"r²SCAN": 7.1, "HSE06": 6.3, "DD-PBE0": 6.2, "HISS": 4.2, "HSE06, relaxed": 6.5}, "range_in_decades": 2.8}}}, {"hop": "the vacancy moves", "saddles_on_the_way": 3, "film's_change": {"furthest_move": "O by 2.78 Å", "move_over_0.5_Å": "15 O, 4 Zn and 5 In", "bonds_broken": "5 In–O, 1 W–O and 9 Zn–O", "bonds_made": "9 In–O, 1 W–O and 7 Zn–O"}, "saddle": {"its_unstable_mode_moves_most": "O", "moving_O's_metals": "Zn at 1.91 Å (5 O), Zn at 2.10 Å (4 O), In at 2.11 Å (4 O)", "atoms_within_3.5_Å_of_the_moving_O_xyz": "O 0.00 0.00 0.00; Zn -1.27 0.21 1.40; Zn -0.60 1.74 -1.02; In 1.86 -0.96 0.25; Zn -1.01 -1.21 -2.16; O -0.70 0.63 -2.57; O -2.34 1.78 -0.19; O 2.33 -0.80 -1.76; O -0.49 -0.53 3.02; Zn 1.31 0.45 -2.82; O 2.98 0.39 1.36; O -0.95 2.09 2.46; O -3.18 -0.13 1.40", "imaginary_wavenumber_cm⁻¹": 84}, "end": {"metals_about_the_emptied_site": "In2Zn2"}, "end_over_the_start_eV": {"r²SCAN": 0.4, "HSE06": 0.57, "DD-PBE0": 0.58, "HISS": 0.84, "HSE06, relaxed": 0.56}, "barrier_eV": {"r²SCAN": 1.58, "HSE06": 1.7, "DD-PBE0": 1.72, "HISS": 1.98, "HSE06, relaxed": 1.7}, "barrier's_range_across_methods": {"eV": 0.4, "percent_of_their_mean": 23}, "zero-point_change_eV": -0.07, "rates": {"100 °C": {"prefactor_THz": 2100.0, "log10_of_the_rate_per_second": {"r²SCAN": -6.1, "HSE06": -7.6, "DD-PBE0": -7.8, "HISS": -11.4, "HSE06, relaxed": -7.6}, "range_in_decades": 5.3}, "250 °C": {"prefactor_THz": 1800.0, "log10_of_the_rate_per_second": {"r²SCAN": 0.0, "HSE06": -1.1, "DD-PBE0": -1.3, "HISS": -3.8, "HSE06, relaxed": -1.1}, "range_in_decades": 3.8}, "400 °C": {"prefactor_THz": 1600.0, "log10_of_the_rate_per_second": {"r²SCAN": 3.4, "HSE06": 2.5, "DD-PBE0": 2.4, "HISS": 0.4, "HSE06, relaxed": 2.5}, "range_in_decades": 3.0}}, "notes": ["Its prefactor is unusually large, as the modes are much softer at the saddle. The harmonic rate may be too high, or another of its saddles may limit it."]}]}, {"charge": "0", "start": {"vacant_O_site_in_the_perfect_film": {"its_metals_(and_how_many_O_each_has)": "Zn at 1.98 Å (4 O), Zn at 1.98 Å (4 O), In at 2.20 Å (5 O), In at 2.25 Å (5 O)", "Bader_charge_e": -1.28, "electron's_potential_energy_over_the_mean_at_O_eV": -0.03}, "trapped_electrons": {"of_the_highest_filled_level": "Zn with 2 O has 23% (and gains 0.70 e), Zn with 3 O has 13% (and gains 0.31 e), In with 4 O has 7% (and gains 0.24 e)", "closest_of_those_metals": "Zn–Zn at 2.64 Å, against 3.22 in the perfect film"}}, "search": "14 relaxations at neighbouring places, 17 NEBs and 18 saddles", "ionising": "It can give electrons to the conduction band. In r²SCAN the lowest such way found has its top 0.83 eV over the start. That is only an upper bound, and has no rate, since the band lies well over its true edge at this k-point.", "hops": [{"hop": "the vacancy moves", "saddles_on_the_way": 2, "at_the_highest": "a rearrangement on the way", "film's_change": {"furthest_move": "O by 2.86 Å", "move_over_0.5_Å": "1 O, 3 Zn and 2 In", "bonds_broken": "3 In–O and 3 Zn–O", "bonds_made": "1 In–O, 1 W–O and 6 Zn–O"}, "saddle": {"its_unstable_mode_moves_most": "Zn", "moving_O's_metals": "Zn at 2.05 Å (4 O), In at 2.11 Å (4 O), In at 2.27 Å (5 O), W at 2.29 Å (6 O)", "atoms_within_3.5_Å_of_the_moving_O_xyz": "O 0.00 0.00 0.00; Zn -1.44 1.02 -1.04; In -0.69 -1.50 1.30; In 1.41 1.41 1.08; W 1.46 -0.39 -1.72; O 0.01 0.62 -2.45; O 1.88 1.63 -0.96; O 2.37 -1.21 -0.38; O 2.00 -0.17 2.25; O 0.70 -1.92 -2.43; Zn -1.70 2.13 1.82; O 0.54 -3.17 0.82; O -0.07 3.14 1.17; O -3.01 -0.08 -1.69; O -0.40 -1.02 3.29; O -2.46 -2.39 0.58; Zn 0.70 2.77 -2.02", "imaginary_wavenumber_cm⁻¹": 94}, "end": {"trapped_electrons": {"of_the_highest_filled_level": "In with 4 O has 26% (and gains 0.84 e), Zn with 3 O has 7% (and gains 0.14 e)", "closest_of_those_metals": "In–Zn at 2.79 Å, against 3.04 in the perfect film"}, "metals_about_the_emptied_site": "In2Zn"}, "end_over_the_start_eV": {"r²SCAN": -0.56, "HSE06": -0.6, "DD-PBE0": -0.59, "HISS": -0.56}, "barrier_eV": {"r²SCAN": 0.81, "HSE06": 0.95, "DD-PBE0": 1.03, "HISS": 1.29, "HSE06, relaxed": 0.96}, "barrier's_range_across_methods": {"eV": 0.48, "percent_of_their_mean": 47}, "zero-point_change_eV": -0.08, "other_saddles_that_slow_it": [{"over_r²SCAN's_highest_eV": {"r²SCAN": -0.06, "HSE06": -0.18, "DD-PBE0": -0.24, "HISS": -0.41}, "imaginary_wavenumber_cm⁻¹": 76, "zero-point_change_eV": -0.04, "prefactor_THz": {"100 °C": 48.0, "250 °C": 43.0, "400 °C": 42.0}}], "rates": {"100 °C": {"prefactor_THz": 240.0, "log10_of_the_rate_per_second": {"HSE06": 1.5, "DD-PBE0": 0.5, "HISS": -3.0}, "range_in_decades": 4.5}, "250 °C": {"prefactor_THz": 180.0, "log10_of_the_rate_per_second": {"HSE06": 5.0, "DD-PBE0": 4.3, "HISS": 1.9}, "range_in_decades": 3.2}, "400 °C": {"prefactor_THz": 160.0, "log10_of_the_rate_per_second": {"HSE06": 7.0, "DD-PBE0": 6.5, "HISS": 4.6}, "range_in_decades": 2.4}}, "notes": ["At the saddle, in r²SCAN and relaxed HSE06, the highest filled level lies over the conduction edge or within 0.3 eV of it, so in a larger cell the band may take its electrons.", "At the end, relaxing in HSE06 led to another structure, with a move of 0.8 Å, so that has no value.", "Its rates count the other saddle given too, while the barrier and the prefactor beside them are those of r²SCAN's highest alone. A height over it is from single points at both saddles, as the search left them, with spin tested only at a narrow gap."]}], "notes": ["The search went on past any minimum in which its electrons stayed on the same two metals, or in the same lone pair of a Sn, Sb or Ge, and counted that as its own site."]}], "note_on_the_runs": "A run of rough relaxations has up to four, with the time of all and the steps of the longest.", "run_times": ["rough r²SCAN relaxations of a search, in our DFT code, 19 runs (154 atoms): 159 to 1,454 s each on 4 vCPUs (AMD EPYC, Intel Xeon).", "rough r²SCAN bands, with their saddles and descents, in our DFT code, 105 runs (154 atoms): 139 to 6,387 s each on 4 vCPUs (AMD EPYC, Intel Xeon).", "r²SCAN saddle search and single point, in our DFT code, 5 runs (154 atoms): 280 to 1,231 s each on 8 vCPUs (AMD EPYC, Intel Xeon).", "single points in HSE06, DD-PBE0, HISS, with the search for lower states, in our DFT code, 8 runs (154 atoms): 45 to 173 s each on one H100.", "r²SCAN relaxation and single point, in our DFT code, 4 runs (154 atoms): 276 to 570 s each on 8 vCPUs (Intel Xeon).", "HSE06 relaxation and single point, in our DFT code, 4 runs (154 atoms): 25 to 34 s each on one H100.", "the whole cell's rough r²SCAN force constants, by finite differences, in our DFT code, 8 runs (154 atoms): 145 to 209 s each on one H100.", "HSE06 saddle search and single point, in our DFT code, 3 runs (154 atoms): 30 to 50 s each on one H100.", "single points in r²SCAN, HSE06, DD-PBE0, HISS, with the search for lower states, in our DFT code, 5 runs (154 atoms): 46 to 149 s each on one H100."]}